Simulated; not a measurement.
{"subject": "Diffusion of Rh's own atoms along the coincidence interface of Rh(111) with Ti(0001)", "series": ["Solutes and the host's own atoms diffusing along the coincidence interface of Rh(111) with Ti(0001), in which the moving element changes", "Diffusion of the host's own atoms along interfaces of Rh (fcc), in which the liner or cap changes"], "method": "Plane-wave PAW r²SCAN, at a cutoff of 450 eV, with no spin–orbit coupling, zero-point energy, tunnelling or entropy. The periodic cell has 148 sites and one defect, 10.7 Å from its images. Its size is fixed, as are the atoms at its second interface, 13.2 Å away through the Rh and 8.9 Å on the other side. The perfect crystal's cell has 108 sites, and meshes that are about as dense. A learned potential proposed the defect's forms and the hops between them, some of several atoms at once, from 4.5 Å into the Rh, where heights are negative, to 1.0 Å beyond the interface. An optimiser of ours then relaxed on r²SCAN's forces the forms that might be lowest, and the forms and saddles of the lowest routes, aiming at 0.03 eV/Å, on 4 k-points and with a Gaussian smearing of 0.25 eV. Those runs had no spin. For some lesser hop it found only a path that stays under the route's top, and no saddle. Hops in which atoms pass from site to site in a ring round the cell were left out. Each relaxed hop was traced from end to end, in steps that move no atom by more than about 1 Å, so a short one may have no points but its ends and its top. No frequencies were calculated. Each energy is a single point on 25 k-points, with a search for lower electronic states, extrapolated from a smearing of 0.15 eV. There the program solves a few k-points and interpolates to the rest, and the search's trials take a coarser mesh. The other methods are such single points on r²SCAN's deciding structures, on 25 k-points, scaled to their own volume of Rh: PBEsol (360 eV, lengths × 0.9943) and RPBE (360 eV, lengths × 1.0142). Lengths, charges and moments are r²SCAN's. A route is a chain of hops that carries the defect on without end, at least partly along the named direction, and its migration barrier is its highest point over that defect's lowest form. An activation energy adds the cost of forming that defect, with the host's atoms taken from or given to the perfect crystal.", "known_errors": "In random cases without a gap, a second search, twice as hard and on another potential, changed the easiest direction's value by 0.03 eV on average (2% of the mean value), and by over 0.1 eV in 4 of 32, and the other direction's by 0.02 eV on average (1% of the mean value), and by over 0.1 eV in 3 of 32. In tests, mostly of metals' grain boundaries, a new search in a cell of about twice the area changed the easiest direction's value by 0.15 eV on average (8% of the mean value), and by over 0.1 eV in 7 of 12, and the other direction's by 0.13 eV on average (6% of the mean value), and by over 0.1 eV in 3 of 11. One ordered boundary or interface at 0 K isn't a real one, which is more disordered and has many routes.", "lab_check": "This sort missed its lab check, of activation energies along wires' interfaces. Differences between liners or caps were off by 0.39 eV, or 128% of their measured size. Real liners and caps are often amorphous, and ours are crystals.", "clean_interface": {"method": "r²SCAN", "surface_cells_of_wire_and_partner": [16, 13], "angle_between_their_shortest_lattice_vectors_deg": 13.9, "wire_strain_percent": 0, "partner_principal_strains_percent": [1.6, 1.6], "wire_thickness_A": 13.2, "partner_thickness_A": 9.0, "wire_atoms_in_a_full_layer": 16, "wire_atoms_added_at_the_interface": 0, "wires_outer_layers": [{"atoms": 16, "spacing_from_the_partners_first_layer_A": 2.08}], "pairs_across_the_interface": {"Rh-Ti": {"shortest_A": 2.28, "within_3.62_A": {"pairs_per_nm2": 54.0, "mean_A": 2.86}}}, "work_of_separation_J_m2": 5.47, "work_of_parting_one_layer_within_the_wire_J_m2": 3.25, "found_by": "learned potentials' searches over translations and the number of the wire's atoms, with the lowest forms relaxed in r²SCAN. The orientation and termination were chosen, and the interface was kept sharp."}, "doubts": ["Some of these results are doubtful; see the notes after them."], "in_the_perfect_crystal": [{"defect": "the Rh vacancy", "searched": {"PET-MAD": {"starts": 5, "forms": 1, "paths": 1}, "r²SCAN": {"forms": 1, "paths": 1}}, "forms": [{"form": "A", "emptiest_Rh_site_before_it_was_emptied": {"neighbours_A": {"Rh": [2.69, 2.69, 2.69, 2.69, 2.69, 2.69, 2.69, 2.69, 2.69, 2.69, 2.69, 2.69]}, "next_atom_beyond_those_A": 3.8, "Voronoi_volume_A3": 13.7}, "nearest_atom_to_that_site_now_A": 2.64, "over_the_lowest_form_eV": {"r²SCAN": 0.0}}], "formation_energy_eV": {"r²SCAN": 1.81, "PBEsol": 2.05, "RPBE": 1.69}, "main_hops": [{"hop": 1, "between_forms": ["A", "A"], "atoms_that_move_A": [["Rh", 2.6]], "Rh_at_the_top": {"neighbours_A": {"Rh": [2.46, 2.46, 2.46, 2.46, 2.9, 2.9, 2.9, 2.9]}, "next_atom_beyond_those_A": 3.53, "Voronoi_volume_A3": 17.2, "Bader_charge_e": 0.08}, "top_over_its_two_ends_eV": {"r²SCAN": [1.89, 1.89]}, "top_over_the_lowest_form_eV": {"r²SCAN": 1.89}}], "lowest_route_in_any_direction": {"hops_in_a_repeat": 1, "repeat_A": 2.69, "highest_hop": 1, "migration_barrier_eV": {"r²SCAN": 1.89, "PBEsol": 2.03, "RPBE": 1.74}}}, {"defect": "the Rh interstitial", "searched": {"PET-MAD": {"starts": 40, "forms": 3, "paths": 820}, "r²SCAN": {"forms": 3, "paths": 1, "further_tops_looked_at": 4}}, "forms": [{"form": "A", "Rh_atom_farthest_off_a_site": {"neighbours_A": {"Rh": [2.32, 2.32, 2.32, 2.32, 2.32, 2.32]}, "next_atom_beyond_those_A": 3.26, "Voronoi_volume_A3": 12.1, "from_the_nearest_Rh_site_A": 1.9, "Bader_charge_e": -0.0}, "host_atoms_well_off_their_sites": 1, "over_the_lowest_form_eV": {"r²SCAN": 0.0}}, {"form": "B", "Rh_atom_farthest_off_a_site": {"neighbours_A": {"Rh": [2.17, 2.36, 2.36, 2.37, 2.37, 2.73, 2.86, 2.87, 2.88, 2.88]}, "next_atom_beyond_those_A": 3.76, "Voronoi_volume_A3": 12.3, "from_the_nearest_Rh_site_A": 1.09, "Bader_charge_e": -0.01}, "host_atoms_well_off_their_sites": 2, "over_the_lowest_form_eV": {"r²SCAN": 0.24}}], "formation_energy_eV": {"r²SCAN": 6.5, "PBEsol": 7.09, "RPBE": 6.0}, "main_hops": [{"hop": 1, "between_forms": ["B", "A"], "atoms_that_move_A": [["Rh", 0.82]], "Rh_at_the_top": {"neighbours_A": {"Rh": [2.18, 2.33, 2.34, 2.34, 2.35, 2.58]}, "next_atom_beyond_those_A": 2.95, "Voronoi_volume_A3": 12.1, "Bader_charge_e": -0.0}, "top_over_its_two_ends_eV": {"r²SCAN": [0.02, 0.26]}, "top_over_the_lowest_form_eV": {"r²SCAN": 0.26}}], "lowest_route_in_any_direction": {"hops_in_a_repeat": 2, "repeat_A": 3.8, "highest_hop": 1, "migration_barrier_eV": {"r²SCAN": 0.26, "PBEsol": 0.18, "RPBE": 0.2}}}], "at_the_interface": [{"defect": "the Rh vacancy", "searched": {"PET-MAD": {"starts": 36, "forms": 7, "paths": 28}, "r²SCAN": {"forms": 6, "paths": 3, "further_tops_looked_at": 6}}, "forms": [{"form": "A", "emptiest_Rh_site_before_it_was_emptied": {"height_A": -3.36, "neighbours_A": {"Rh": [2.65, 2.65, 2.65, 2.68, 2.68, 2.68, 2.7, 2.7, 2.7, 2.72, 2.72, 2.72]}, "next_atom_beyond_those_A": 3.77, "Voronoi_volume_A3": 13.7}, "nearest_atom_to_that_site_now_A": 2.55, "over_the_lowest_form_eV": {"r²SCAN": 0.0}}, {"form": "B", "emptiest_Rh_site_before_it_was_emptied": {"height_A": -3.3, "neighbours_A": {"Rh": [2.67, 2.67, 2.67, 2.68, 2.68, 2.69, 2.69, 2.69, 2.69, 2.74, 2.78, 2.81]}, "next_atom_beyond_those_A": 3.79, "Voronoi_volume_A3": 14.0}, "nearest_atom_to_that_site_now_A": 2.62, "over_the_lowest_form_eV": {"r²SCAN": 0.19}}, {"form": "C", "emptiest_Rh_site_before_it_was_emptied": {"height_A": -3.3, "neighbours_A": {"Rh": [2.67, 2.67, 2.68, 2.68, 2.68, 2.69, 2.69, 2.7, 2.72, 2.73, 2.79, 2.8]}, "next_atom_beyond_those_A": 3.75, "Voronoi_volume_A3": 14.0}, "nearest_atom_to_that_site_now_A": 2.63, "over_the_lowest_form_eV": {"r²SCAN": 0.23}}, {"form": "D", "emptiest_Rh_site_before_it_was_emptied": {"height_A": -3.3, "neighbours_A": {"Rh": [2.66, 2.67, 2.69, 2.69, 2.69, 2.69, 2.69, 2.72, 2.72, 2.73, 2.76, 2.76]}, "next_atom_beyond_those_A": 3.78, "Voronoi_volume_A3": 14.0}, "nearest_atom_to_that_site_now_A": 2.63, "over_the_lowest_form_eV": {"r²SCAN": 0.3}}, {"form": "E", "emptiest_Rh_site_before_it_was_emptied": {"height_A": -1.01, "neighbours_A": {"Ti": [2.53, 2.6, 2.98], "Rh": [2.61, 2.63, 2.63, 2.64, 2.71, 2.76, 2.76, 2.79, 2.82]}, "next_atom_beyond_those_A": 3.73, "Voronoi_volume_A3": 13.9}, "nearest_atom_to_that_site_now_A": 2.4, "over_the_lowest_form_eV": {"r²SCAN": 0.57}}, {"form": "F", "emptiest_Rh_site_before_it_was_emptied": {"height_A": -0.99, "neighbours_A": {"Ti": [2.64, 2.64, 2.64], "Rh": [2.67, 2.67, 2.67, 2.74, 2.74, 2.74, 2.78, 2.78, 2.78]}, "next_atom_beyond_those_A": 3.86, "Voronoi_volume_A3": 14.0}, "nearest_atom_to_that_site_now_A": 2.6, "over_the_lowest_form_eV": {"r²SCAN": 0.9}}], "formation_energy_eV": {"r²SCAN": 1.37, "PBEsol": 1.64, "RPBE": 1.3}, "main_hops": [{"hop": 1, "between_forms": ["C", "E"], "atoms_that_move_A": [["Rh", 2.72]], "Rh_at_the_top": {"height_A": -2.02, "neighbours_A": {"Rh": [2.49, 2.51, 2.52, 2.58, 2.66, 2.82, 2.98, 2.98], "Ti": [2.53]}, "next_atom_beyond_those_A": 3.47, "Voronoi_volume_A3": 15.9}, "top_over_its_two_ends_eV": {"r²SCAN": [1.4, 1.06]}, "top_over_the_lowest_form_eV": {"r²SCAN": 1.64}}, {"hop": 2, "between_forms": ["F", "C"], "atoms_that_move_A": [["Rh", 2.74], ["Rh", 2.63]], "Rh_at_the_top": {"height_A": -1.0, "neighbours_A": {"Ti": [2.23, 2.61, 2.89], "Rh": [2.45, 2.58, 2.58, 2.86]}, "next_atom_beyond_those_A": 2.97, "Voronoi_volume_A3": 15.6}, "top_over_its_two_ends_eV": {"r²SCAN": [0.82, 1.48]}, "top_over_the_lowest_form_eV": {"r²SCAN": 1.72}}], "lowest_route_along_[-101]": {"hops_in_a_repeat": 5, "repeat_A": {"[-101]": 10.75, "[1-21]": 0.0}, "highest_hop": 2, "migration_barrier_eV": {"r²SCAN": 1.72, "PBEsol": 1.59, "RPBE": 1.58}}, "lowest_route_along_[1-21]": {"hops_in_a_repeat": 5, "repeat_A": {"[-101]": 5.38, "[1-21]": 9.31}, "highest_hop": 2, "migration_barrier_eV": {"r²SCAN": 1.72, "PBEsol": 1.59, "RPBE": 1.58}}}, {"defect": "the Rh interstitial", "searched": {"PET-MAD": {"starts": 140, "forms": 6, "paths": 19}, "r²SCAN": {"forms": 1, "further_tops_looked_at": 5}}, "forms": [{"form": "A", "Rh_atom_farthest_off_a_site": {"height_A": 1.12, "neighbours_A": {"Ti": [2.26, 2.35, 2.4]}, "next_atom_beyond_those_A": 2.64, "Voronoi_volume_A3": 14.0, "from_the_nearest_Rh_site_A": 2.68}, "host_atoms_well_off_their_sites": 2, "over_the_lowest_form_eV": {"r²SCAN": 0.0}}], "formation_energy_eV": {"r²SCAN": 0.63, "PBEsol": 0.47, "RPBE": 0.56}, "main_hops": [], "lowest_route_along_[-101]": "None was finished.", "lowest_route_along_[1-21]": "None was finished."}], "result": {"in the perfect crystal": {"carried_in_r²SCAN_by": "the Rh vacancy", "activation_energy_eV": {"r²SCAN": 3.7, "PBEsol": 4.07, "RPBE": 3.44}}, "along [-101]": {"carried_in_r²SCAN_by": "the Rh vacancy", "activation_energy_eV": {"r²SCAN": 3.09, "PBEsol": 3.23, "RPBE": 2.88}}, "along [1-21]": {"carried_in_r²SCAN_by": "the Rh vacancy", "activation_energy_eV": {"r²SCAN": 3.09, "PBEsol": 3.23, "RPBE": 2.88}}, "easiest_direction_less_the_perfect_crystal_eV": {"r²SCAN": -0.62, "PBEsol": -0.85, "RPBE": -0.56}, "agreement": "The methods agree on the sign. In r²SCAN, PBEsol and RPBE the activation energy is lower along the interface. They span 0.29 eV, or 34% of the largest.", "log10_rates": {"about": "The common logarithm of (kT/h) exp(−E/kT), per second, with that activation energy as E. The prefactor is assumed, and entropies and correlation are left out, so it may be off by a few powers of ten.", "at_100_C": {"easiest direction": {"r²SCAN": -28.8, "PBEsol": -30.7, "RPBE": -26.0, "spread": 4.7}, "perfect crystal": {"r²SCAN": -37.1, "PBEsol": -42.1, "RPBE": -33.6, "spread": 8.5}}, "at_400_C": {"easiest direction": {"r²SCAN": -10.0, "PBEsol": -11.0, "RPBE": -8.4, "spread": 2.6}, "perfect crystal": {"r²SCAN": -14.6, "PBEsol": -17.3, "RPBE": -12.6, "spread": 4.7}}}}, "structures": {"of": "the Rh vacancy, at the interface, relaxed in r²SCAN", "cell_A": [[10.749, 0.0, 0.0], [-5.3745, 9.3089, 0.0], [-5.3745, 3.103, 22.1486]], "interface_at_z_A": 11.07, "symbols": "Ti Ti Ti Ti Ti Ti Ti Ti Ti Ti Ti Ti Ti Rh Rh Rh Rh Rh Rh Rh Rh Rh Rh Rh Rh Rh Rh Rh Rh Ti Ti Ti Ti Ti Ti Ti Ti Ti Ti Ti Ti Ti Ti Ti Ti Ti Ti Ti Ti Ti Ti Ti Ti Ti Ti Ti Ti Ti Ti Ti Ti Ti Ti Ti Ti Ti Ti Ti Rh Rh Rh Rh Rh Rh Rh Rh Rh Rh Rh Rh Rh Rh Rh Rh Rh Rh Rh Rh Rh Rh Rh Rh Rh Rh Rh Rh Rh Rh Rh Rh Rh Rh Rh Rh Rh Rh Rh Rh Rh Rh Rh Rh Rh Rh Rh Rh Rh Rh Rh Rh Rh Rh Rh Rh Rh Rh Rh Rh Rh Rh Rh Rh Rh Rh Rh Rh Rh Rh Rh Rh Rh Rh Rh Rh Rh Rh Rh", "lowest_form_A": [[-7.02, 9.92, 19.0], [-3.78, 2.8, 19.01], [0.98, 9.06, 19.01], [4.85, 4.75, 19.0], [-1.35, 11.12, 19.01], [-1.98, 8.31, 19.0], [2.95, 6.89, 19.02], [2.0, 4.01, 18.99], [-4.22, 10.49, 19.02], [-4.97, 7.66, 18.94], [0.08, 6.21, 18.99], [-0.86, 3.45, 18.99], [-2.89, 5.59, 19.02], [-0.86, 11.61, 21.18], [3.14, 4.64, 21.05], [1.65, 6.91, 21.06], [0.3, 9.24, 21.18], [-8.97, 11.44, 21.18], [-4.87, 4.57, 21.09], [-6.28, 6.89, 21.05], [-7.7, 9.12, 21.09], [-6.26, 11.46, 21.05], [-2.26, 4.45, 21.06], [-3.65, 6.91, 21.05], [-4.98, 9.18, 21.05], [-3.55, 11.61, 21.06], [0.41, 4.56, 21.03], [-1.03, 6.88, 21.05], [-2.34, 9.29, 21.09], [-2.13, 2.23, 12.1], [-4.07, 4.34, 12.12], [0.41, 10.76, 12.17], [4.54, 6.33, 12.01], [3.7, 3.52, 12.1], [-2.54, 10.1, 12.13], [2.46, 8.53, 12.12], [1.67, 5.67, 12.14], [0.74, 2.91, 12.14], [-5.49, 9.41, 12.01], [-0.34, 7.92, 12.1], [-1.19, 5.09, 12.14], [-3.19, 7.24, 12.02], [-7.04, 9.84, 14.39], [-3.74, 2.66, 14.42], [0.84, 9.09, 14.42], [4.93, 4.77, 14.39], [-1.25, 11.22, 14.42], [-2.04, 8.36, 14.39], [2.92, 6.93, 14.36], [2.06, 4.04, 14.39], [-4.16, 10.49, 14.36], [-4.97, 7.66, 14.27], [0.02, 6.25, 14.39], [-0.86, 3.37, 14.39], [-2.91, 5.54, 14.36], [-7.48, 11.48, 16.74], [-4.13, 4.37, 16.7], [0.4, 10.76, 16.77], [-6.19, 6.45, 16.68], [3.73, 3.58, 16.74], [-2.54, 10.03, 16.7], [2.51, 8.58, 16.7], [1.68, 5.74, 16.74], [0.79, 2.86, 16.74], [-5.4, 9.32, 16.68], [-0.4, 7.92, 16.74], [-1.26, 5.07, 16.74], [-3.31, 7.2, 16.68], [5.78, 7.66, 1.26], [9.82, 0.72, 1.22], [8.45, 3.02, 1.19], [7.09, 5.32, 1.22], [-2.25, 7.63, 1.22], [1.77, 0.65, 1.22], [0.42, 3.0, 1.19], [-0.95, 5.32, 1.2], [0.43, 7.67, 1.19], [4.45, 0.66, 1.2], [3.09, 2.98, 1.19], [1.74, 5.34, 1.19], [3.1, 7.7, 1.22], [7.13, 0.7, 1.2], [5.76, 3.0, 1.2], [4.4, 5.32, 1.22], [-3.63, 6.88, 3.41], [-4.96, 9.21, 3.41], [-0.94, 2.24, 3.39], [-2.29, 4.56, 3.4], [-0.93, 6.88, 3.39], [-2.27, 9.2, 3.4], [1.75, 2.22, 3.4], [0.4, 4.56, 3.4], [1.75, 6.89, 3.4], [0.42, 9.21, 3.39], [4.43, 2.22, 3.38], [3.08, 4.55, 3.39], [4.43, 6.89, 3.41], [3.1, 9.23, 3.4], [7.12, 2.24, 3.39], [5.76, 4.55, 3.4], [-2.29, 6.1, 5.58], [-3.64, 8.42, 5.61], [0.42, 1.45, 5.58], [-0.94, 3.77, 5.59], [0.4, 6.11, 5.59], [-0.94, 8.44, 5.58], [3.1, 1.46, 5.58], [1.75, 3.79, 5.59], [3.09, 6.12, 5.58], [1.74, 8.44, 5.58], [5.78, 1.45, 5.57], [4.44, 3.79, 5.57], [5.78, 6.12, 5.61], [4.45, 8.43, 5.61], [8.47, 1.45, 5.58], [7.12, 3.77, 5.58], [-0.94, 5.3, 7.79], [-2.29, 7.63, 7.73], [-3.59, 10.02, 7.74], [0.43, 3.01, 7.79], [1.73, 5.35, 7.79], [0.38, 7.65, 7.78], [-0.94, 9.97, 7.77], [3.1, 3.03, 7.78], [4.41, 5.35, 7.73], [3.05, 7.68, 7.74], [1.76, 9.99, 7.77], [5.77, 3.0, 7.77], [-3.62, 5.29, 7.74], [-6.28, 10.0, 7.73], [-2.26, 2.99, 7.78], [0.4, 4.56, 10.1], [-1.01, 6.82, 10.06], [-2.26, 9.14, 10.02], [1.84, 2.22, 10.09], [3.07, 4.65, 10.06], [1.71, 6.96, 10.09], [0.41, 9.24, 10.07], [4.46, 2.21, 10.07], [5.7, 4.57, 10.01], [4.47, 6.98, 9.8], [3.14, 9.27, 10.01], [7.1, 2.22, 10.07], [-2.33, 4.48, 10.09], [-3.73, 6.87, 9.81], [-4.91, 9.12, 9.8], [-0.84, 2.19, 10.06]], "top_of_the_easiest_route_A": [[-7.02, 9.92, 19.0], [-3.78, 2.8, 19.01], [0.98, 9.06, 19.01], [4.85, 4.75, 19.0], [-1.35, 11.12, 19.01], [-1.98, 8.31, 19.0], [2.95, 6.89, 19.02], [2.0, 4.01, 18.99], [-4.22, 10.49, 19.02], [-4.97, 7.66, 18.94], [0.08, 6.21, 18.99], [-0.86, 3.45, 18.99], [-2.89, 5.59, 19.02], [-0.86, 11.61, 21.18], [3.14, 4.64, 21.05], [1.65, 6.91, 21.06], [0.3, 9.24, 21.18], [-8.97, 11.44, 21.18], [-4.87, 4.57, 21.09], [-6.28, 6.89, 21.05], [-7.7, 9.12, 21.09], [-6.26, 11.46, 21.05], [-2.26, 4.45, 21.06], [-3.65, 6.91, 21.05], [-4.98, 9.18, 21.05], [-3.55, 11.61, 21.06], [0.41, 4.56, 21.03], [-1.03, 6.88, 21.05], [-2.34, 9.29, 21.09], [-2.08, 2.6, 12.16], [-3.96, 4.79, 12.12], [0.41, 11.27, 12.14], [4.79, 7.07, 12.07], [3.9, 4.12, 12.14], [-2.47, 10.61, 12.14], [2.42, 9.19, 12.17], [1.97, 6.34, 11.92], [0.75, 3.54, 11.5], [-5.36, 9.93, 12.1], [-0.39, 8.33, 12.13], [-1.13, 5.48, 12.12], [-3.16, 7.66, 12.08], [-6.97, 10.11, 14.43], [-3.7, 2.99, 14.4], [0.86, 9.46, 14.45], [5.04, 5.17, 14.37], [-1.19, 11.57, 14.44], [-2.02, 8.74, 14.4], [2.98, 7.23, 14.34], [2.03, 4.39, 14.25], [-4.11, 10.93, 14.36], [-4.85, 8.04, 14.39], [0.14, 6.58, 14.36], [-0.75, 3.67, 14.32], [-2.81, 5.87, 14.37], [-7.46, 11.63, 16.73], [-4.12, 4.51, 16.71], [0.42, 10.9, 16.77], [-6.18, 6.6, 16.69], [3.72, 3.73, 16.72], [-2.53, 10.17, 16.72], [2.53, 8.69, 16.7], [1.7, 5.86, 16.7], [0.83, 3.0, 16.7], [-5.36, 9.49, 16.7], [-0.38, 8.04, 16.73], [-1.22, 5.18, 16.72], [-3.27, 7.33, 16.71], [5.76, 7.58, 1.27], [9.79, 0.64, 1.24], [8.42, 2.94, 1.2], [7.07, 5.24, 1.23], [-2.28, 7.55, 1.23], [1.75, 0.57, 1.23], [0.4, 2.93, 1.2], [-0.97, 5.24, 1.2], [0.41, 7.59, 1.2], [4.43, 0.58, 1.2], [3.08, 2.9, 1.19], [1.73, 5.27, 1.2], [3.08, 7.62, 1.23], [7.1, 0.62, 1.21], [5.74, 2.91, 1.2], [4.39, 5.24, 1.23], [-3.66, 6.74, 3.42], [-5.0, 9.1, 3.42], [-0.97, 2.13, 3.41], [-2.32, 4.43, 3.41], [-0.96, 6.74, 3.4], [-2.31, 9.06, 3.41], [1.72, 2.1, 3.4], [0.37, 4.43, 3.4], [1.72, 6.76, 3.4], [0.38, 9.08, 3.4], [4.4, 2.09, 3.39], [3.05, 4.42, 3.39], [4.4, 6.76, 3.41], [3.06, 9.11, 3.41], [7.08, 2.11, 3.4], [5.74, 4.42, 3.4], [-2.32, 5.94, 5.61], [-3.68, 8.26, 5.58], [0.36, 1.31, 5.6], [-0.97, 3.63, 5.61], [0.36, 5.95, 5.59], [-0.98, 8.26, 5.6], [3.06, 1.27, 5.58], [1.71, 3.61, 5.58], [3.05, 5.94, 5.57], [1.7, 8.26, 5.6], [5.74, 1.28, 5.59], [4.4, 3.59, 5.58], [5.74, 5.92, 5.59], [4.38, 8.27, 5.58], [8.43, 1.3, 5.6], [7.09, 3.61, 5.6], [-0.98, 5.14, 7.84], [-2.39, 7.45, 7.75], [-3.69, 9.75, 7.76], [0.35, 2.84, 7.81], [1.74, 5.12, 7.72], [0.35, 7.43, 7.85], [-0.97, 9.75, 7.81], [3.05, 2.76, 7.76], [4.4, 5.09, 7.75], [3.02, 7.45, 7.75], [1.73, 9.78, 7.8], [5.76, 2.78, 7.8], [-3.67, 5.1, 7.81], [-5.06, 7.42, 7.75], [-6.35, 9.79, 7.78], [-2.31, 2.82, 7.81], [-1.33, 6.77, 10.07], [-2.39, 9.01, 10.08], [1.66, 1.89, 9.98], [2.93, 4.13, 9.99], [0.89, 5.72, 10.08], [0.42, 8.91, 10.07], [4.36, 1.88, 10.1], [5.61, 4.19, 10.1], [4.07, 6.46, 9.98], [3.09, 8.87, 10.02], [7.14, 1.93, 10.1], [-2.3, 4.3, 10.17], [-3.94, 6.53, 10.08], [-5.04, 8.87, 10.04], [-0.94, 1.99, 10.05]]}, "notes_on_the_results": {"doubts": ["For the Rh vacancy, at the interface: at its highest point in either direction the two sides have sheared by 0.6 Å, which one defect couldn't do to a wide interface, so that barrier may depend on the cell's width.", "For the Rh vacancy, at the interface: the host can rebuild around it into a structure that is 1.28 eV lower in r²SCAN, at the relaxations' settings. That was set aside, so its forms here are only metastable, and a route through rebuilt ones might have a lower top.", "For the Rh interstitial, at the interface: the host can rebuild around it into a structure that is 2.65 eV lower in r²SCAN, at the relaxations' settings. That was set aside, so its forms here are only metastable, and a route through rebuilt ones might have a lower top.", "For the Rh interstitial, at the interface: it probably lies lower just beyond the searched zone, so it may not stay at the interface.", "The activation energy in the easiest direction may be too high, as a route that might be lower wasn't finished.", "The activation energy along [-101] may be too high, as a route that might be lower wasn't finished.", "The activation energy along [1-21] may be too high, as a route that might be lower wasn't finished."]}, "run_times": ["search for forms and paths on the learned potential PET-MAD, 2 runs (147 to 149 atoms): 1,726 to 4,041 s each on 16 vCPUs (AMD EPYC).", "r²SCAN relaxations of forms, paths and saddles in the DFT code, 31 runs (107 to 149 atoms): 296 to 12,153 s each on 8 vCPUs (AMD EPYC, AMD EPYC 9755, Intel Xeon).", "search for forms and paths on the learned potential PET-MAD, 16 runs (107 to 149 atoms): 2 to 1,868 s each on 8 vCPUs (AMD EPYC, Intel Xeon).", "r²SCAN single point, with a search for lower electronic states, in the DFT code, 9 runs (147 to 149 atoms): 1,289 to 5,771 s each on 16 vCPUs (AMD EPYC, AMD EPYC 9755, Intel Xeon).", "PBEsol stresses of the perfect crystal, for its lattice, in the DFT code (1 atoms): 6 s on 16 vCPUs (AMD EPYC).", "PBEsol single point, with a search for lower electronic states, in the DFT code, 3 runs (147 to 149 atoms): 548 to 906 s each on 16 vCPUs (AMD EPYC, Intel Xeon).", "RPBE stresses of the perfect crystal, for its lattice, in the DFT code (1 atoms): 5 s on 16 vCPUs (AMD EPYC).", "RPBE single point, with a search for lower electronic states, in the DFT code, 3 runs (147 to 149 atoms): 557 to 1,463 s each on 16 vCPUs (Intel Xeon).", "r²SCAN single point, with a search for lower electronic states, in the DFT code, 5 runs (107 to 148 atoms): 33 to 92 s each on one H200.", "PBEsol single point, with a search for lower electronic states, in the DFT code (148 atoms): 46 s on one H200.", "RPBE single point, with a search for lower electronic states, in the DFT code (148 atoms): 53 s on one H200.", "PBEsol single point, with a search for lower electronic states, in the DFT code, 5 runs (107 to 109 atoms): 139 to 403 s each on 8 vCPUs (AMD EPYC).", "RPBE single point, with a search for lower electronic states, in the DFT code, 5 runs (107 to 109 atoms): 245 to 458 s each on 8 vCPUs (AMD EPYC).", "r²SCAN single point, with a search for lower electronic states, in the DFT code, 2 runs (109 atoms): 35 to 36 s each on one H100."]}